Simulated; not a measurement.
{"title": "Ordered monolayers of R–NH₂ (R = dodecyl) on bare α-Al₂O₃(1-102)", "method": "Plane-wave PAW DFT in VASP 6.6.1, at 0 K with no vibrations. rev-vdW-DF2 relaxed the structures, and r²SCAN+rVV10, optB88-vdW and BEEF-vdW are single points on those. The three vdW-DFs use VASP's recommended PAW datasets at 500 eV, and r²SCAN+rVV10 harder ones at 600 eV. The single points have real-space projectors, a dipole correction and on a metal a finer mesh of k-points than the relaxations. Smearing is Gaussian, of 0.15 eV on a metal and otherwise 0.03, and energies are extrapolated to none. At each density, rigid molecules with extended chains were packed from random starts, the learned potential PET-MAD-S with D3 relaxed and varied the best of those, and DFT relaxed the lowest few. The free molecule is the lowest of up to four conformers, with its chain extended. A second search on the potential began from the lowest arrangements of the heads and their protons that it had found with ethyl tails.", "known_errors": "This kind of calculation missed our marks against measured monolayers, each of which was compared at its measured density, or else at the one with the lowest energy per molecule. For 33 layers the change of work function was off by 0.5 to 0.6 eV (69 to 87%, by the functional), mostly too negative, which is about as poor as guessing one value. Only 8 of those were measured from a clean face, and there rev-vdW-DF2 was off by 0.4 eV (56%). The tilts of 22 were off by 23° (109%), mostly too large. The thicknesses of 13 were off by 18%, and the densities of 18 by 19%, both mostly too small. The energies are unchecked. A second, harder search of 55 random layers found a packing over 0.1 eV lower for 3 of them, by up to 0.3 eV (16%). It moved their changes of work function, which depend strongly on the packing, by about 0.14 eV (12%) on average, and by up to 1.6 eV. Finer k-points moved 16 layers' energies by at most 0.02 eV (0.3% on average). The layer is a perfect crystal with at most three molecules in its cell, on a flat face. So small a cell can space the heads unevenly, which overstates a layer's crowding. A real layer has disordered chains, domains and pinholes, and may rebuild the face, as thiolates do on Cu, Ag and Au by binding adatoms. The search started from the stated form of the head, with acidic protons free to move, so another form may be lower. No barrier to forming the layer, or to its falling apart, was calculated. The energies leave out the entropy that a gas loses on binding, and any solvent, so they don't by themselves say which density forms. ", "face": {"name": "bare α-Al₂O₃(1-102)", "made": "The slab was cut from the bulk crystal, with 3 layers of five planes, of which the lowest is held. Its back is bare and relaxed. It keeps the lattice constants of r²SCAN+rVV10, and was relaxed again in each layer's own cell."}, "molecule": {"formula": "C₁₂H₂₇N", "smiles": "NCCCCCCCCCCCC", "R": "dodecyl"}, "equation": "R–NH₂ → RNH₂*", "notation": "* marks what is on the face, and a negative energy is downhill from the clean face and the gas. A tilt is from the face's normal, and the thickness runs from the clean face's highest atom to each molecule's highest, both other than H, and is averaged over the cell's molecules. The change of work function is that of the vacuum level over the face, against that under the slab. It leaves out band bending.", "layers": [{"molecules_per_nm²": 4.11, "area_per_molecule_Å²": 24.3, "molecules_in_the_cell": 1, "k_points": "4×3", "energy_of_the_equation_per_molecule_eV": {"rev-vdW-DF2": -2.69, "r²SCAN+rVV10": -2.86, "optB88-vdW": -3.17, "BEEF-vdW": -2.05}, "energy_per_area_in_rev-vdW-DF2_eV_per_nm²": -11.1, "change_of_work_function_eV": {"rev-vdW-DF2": -2.18, "r²SCAN+rVV10": -2.18, "optB88-vdW": -2.19, "BEEF-vdW": -2.17}, "tilt_of_each_tail_degrees": [46], "thickness_Å": 12.2, "gauche_bonds_within_the_cell's_tails": 0, "each_molecule's_bonds_to_the_face_Å": ["N–Al 2.02"], "packings_relaxed_with_the_potential": 227, "DFT's_other_packings_above_it_eV_per_molecule": [0.06, 0.1]}, {"molecules_per_nm²": 2.74, "area_per_molecule_Å²": 36.5, "molecules_in_the_cell": 2, "k_points": "2×3", "energy_of_the_equation_per_molecule_eV": {"rev-vdW-DF2": -2.66, "r²SCAN+rVV10": -2.8, "optB88-vdW": -3.12, "BEEF-vdW": -2.12}, "energy_per_area_in_rev-vdW-DF2_eV_per_nm²": -7.3, "change_of_work_function_eV": {"rev-vdW-DF2": -2.04, "r²SCAN+rVV10": -2.05, "optB88-vdW": -2.05, "BEEF-vdW": -2.03}, "tilt_of_each_tail_degrees": [62, 60], "thickness_Å": 8.7, "gauche_bonds_within_the_cell's_tails": 1, "each_molecule's_bonds_to_the_face_Å": ["N–Al 2.00", "N–Al 2.02"], "packings_relaxed_with_the_potential": 236, "DFT's_other_packings_above_it_eV_per_molecule": [0.05, 0.09]}], "between_the_densities": {"molecules_per_nm²_with_the_lowest_energy_per_molecule": {"rev-vdW-DF2": 4.11, "r²SCAN+rVV10": 4.11, "optB88-vdW": 4.11, "BEEF-vdW": 2.74}, "one_density_is_within_0.05_eV_of_the_lowest_in_every_method": false, "energy_of_each_added_molecule_eV": {"from 2.74 to 4.11 per nm²": {"rev-vdW-DF2": -2.8, "r²SCAN+rVV10": -3.0, "optB88-vdW": -3.3, "BEEF-vdW": -1.9}}, "note": "An added molecule's energy is a small difference between two layers, which magnifies their errors several times."}, "structure_of_one_layer": {"molecules_per_nm²": 4.11, "cell_Å": [[4.185, -2.254, 0.0], [2.429, 4.509, 0.0], [0.0, 0.0, 48.0]], "atoms_Å": ["O 1.94 0.21 1.00 held", "O 2.41 2.87 1.00 held", "Al 1.07 1.70 1.41 held", "Al 4.14 2.96 1.41 held", "O 4.37 1.15 1.92 held", "O 3.61 -1.35 1.92 held", "Al 2.88 0.31 2.69 held", "Al 6.16 1.46 2.69 held", "O 1.77 1.75 3.13 held", "O 3.79 3.58 3.13 held", "O 5.49 1.72 4.43", "O 3.48 -0.10 4.43", "Al 4.41 3.18 4.82", "Al 5.29 -0.20 4.82", "O 1.23 0.34 5.54", "O 2.91 2.35 5.53", "Al 2.16 4.01 6.24", "Al 3.03 0.65 6.26", "O 2.85 -1.28 6.62", "O 4.85 0.54 6.63", "O 2.37 0.92 7.97", "O 2.78 3.60 7.92", "Al 5.44 0.10 8.36", "Al 2.17 -1.00 8.36", "O 4.72 1.80 9.12", "O 3.95 -0.73 9.14", "Al 3.12 0.97 9.85", "Al 2.41 4.25 9.62", "O 2.16 2.49 10.13", "O 1.69 -0.19 10.12", "N 4.09 0.71 11.60", "C 4.45 1.96 12.32", "C 3.47 2.30 13.43", "C 3.74 3.69 14.00", "C 2.87 4.04 15.21", "C 3.11 5.46 15.74", "C 2.24 5.80 16.95", "C 2.48 7.21 17.49", "C 1.62 7.55 18.71", "C 1.86 8.96 19.25", "C 1.02 9.30 20.48", "C 1.27 10.71 21.01", "C 0.46 11.05 22.25", "H 3.63 0.04 12.23", "H 4.97 0.28 11.22", "H 5.47 1.87 12.74", "H 4.45 2.79 11.58", "H 2.44 2.25 13.03", "H 3.53 1.54 14.24", "H 4.81 3.77 14.30", "H 3.59 4.44 13.20", "H 1.80 3.93 14.95", "H 3.06 3.31 16.02", "H 2.92 6.19 14.93", "H 4.18 5.57 16.01", "H 2.43 5.06 17.76", "H 1.17 5.69 16.68", "H 3.55 7.33 17.76", "H 2.29 7.95 16.69", "H 1.82 6.81 19.51", "H 0.55 7.43 18.45", "H 2.93 9.08 19.49", "H 1.65 9.70 18.45", "H 1.23 8.57 21.29", "H -0.05 9.18 20.25", "H 2.35 10.83 21.23", "H 1.05 11.44 20.20", "H 0.70 10.37 23.08", "H 0.65 12.08 22.59", "H -0.63 10.96 22.05"]}, "run_times": ["rev-vdW-DF2 relaxation of a molecule in VASP, with the learned potential PET-MAD-S choosing the steps, 2 runs (40 atoms): 335 to 375 s each on 32 vCPUs (AMD EPYC).", "single points of a molecule in VASP, in rev-vdW-DF2, optB88-vdW, BEEF-vdW (40 atoms): 439 s on 32 vCPUs (AMD EPYC).", "single points of a molecule in VASP, in r²SCAN+rVV10 (40 atoms): 391 s on 32 vCPUs (AMD EPYC).", "search over packings with the learned potential PET-MAD-S and D3, 6 runs (40 to 70 atoms): 187 to 599 s each on 16 vCPUs (AMD EPYC, Intel Xeon).", "rev-vdW-DF2 relaxation in VASP, with the learned potential PET-MAD-S choosing the steps, 9 runs (70 to 170 atoms): 293 to 1,341 s each on 32 vCPUs (AMD EPYC, Intel Xeon).", "rev-vdW-DF2 relaxation in VASP, with the learned potential PET-MAD-S choosing the steps, 2 runs (30 atoms): 349 to 434 s each on 16 vCPUs (AMD EPYC).", "single points in VASP, in rev-vdW-DF2, optB88-vdW, BEEF-vdW, 3 runs (70 to 170 atoms): 331 to 1,181 s each on 32 vCPUs (AMD EPYC, Intel Xeon).", "single points in VASP, in r²SCAN+rVV10, 4 runs (30 to 170 atoms): 484 to 1,395 s each on 32 vCPUs (AMD EPYC, Intel Xeon).", "single points in VASP, in rev-vdW-DF2, with spin, 2 runs (70 to 170 atoms): 278 to 1,489 s each on 32 vCPUs (AMD EPYC, Intel Xeon).", "single points in VASP, in rev-vdW-DF2, optB88-vdW, BEEF-vdW (30 atoms): 411 s on 16 vCPUs (AMD EPYC).", "search over packings with the learned potential PET-MAD-S and D3, 6 runs (110 to 170 atoms): 421 to 1,014 s each on 32 vCPUs (AMD EPYC, Intel Xeon)."]}